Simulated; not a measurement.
{"title": "Mg dissolved in NbO-type WN", "series": ["Guests in NbO-type WN, between the sites", "Guests in NbO-type WN, on the W site", "Mg in conducting nitrides, between the sites", "Mg in conducting nitrides, on a metal's site"], "method": "Plane-wave PAW DFT in our DFT code, in a neutral periodic cell of the ideal crystal, of fixed size, at 0 K, with no zero-point energy or spin–orbit coupling. The learned potentials PET-MAD-S 1.6 and PET-OMat-S 1.0 proposed starting structures, and give none of the values. r²SCAN relaxed them with quicker settings: a 2×2×2 k-mesh, a smearing of 0.2 eV, coarser grids, larger cores for a host's late metals, and plane waves that fade out around 390 eV. r²SCAN's energies are single points at those structures, on a 6×6×6 mesh (interpolated from a coarser one) with that cutoff at 510 eV and a search for lower electronic and magnetic states, and are extrapolated from a smearing of 0.1 eV to none. PBEsol, RPBE and optB86b-vdW gave single points on the coarse mesh, with spin only where r²SCAN has moments and with those structures stretched to each one's own lattice, and take r²SCAN's correction for the mesh.", "definitions": "A solution energy is that of putting one guest atom in the crystal, and is positive where that costs energy. The guest comes from hexagonal close-packed Mg. A removed host atom goes to a reservoir at either of two limits. Each is where the host meets that pure element (body-centred cubic W; N₂ gas) or, if that comes first, where the other element's vacancies cost nothing. Each method has its own limits, which are named as in r²SCAN. These are outer bounds, which ignore antisites, the host's other compounds and any that the guest would form. A relaxation volume is by how much the defect would swell a free crystal, from the cell's pressure. The strain energy is roughly what that swelling would take off the solution energy, and hasn't been taken off. A route's highest saddle includes the making of any vacancy, and so is its activation energy in equilibrium, along its easiest direction. Routes and sites that aren't listed aren't compared, and may be lower.", "known_errors": "These solution energies haven't been checked against measurements. Interstitials' barriers in compounds haven't been checked against measurements. In tests, a final mesh 1.6 times as dense moved 9 solution energies by 0.03 eV on average (0.9% of their size, and 0.06 eV at most). Cells of twice the size moved 15 solution energies by 0.05 eV on average (1.4% of their size, and 0.19 eV at most). VASP in our DFT code's place moved 9 solution energies by 0.01 eV on average (0.3% of their size, and 0.03 eV at most).", "doubts": ["Some of these results are doubtful; see the notes after them."], "host": {"name": "NbO-type WN", "structure": "NbO type, which is rock salt with ordered vacancies on a quarter of both sites", "space_group": "Pm-3m (221)", "r²SCAN lattice constants, Å": [4.101, 4.101, 4.101], "r²SCAN bulk modulus, GPa": 371, "supercell": "96 sites, at least 11.6 Å from their images", "formation energy, eV per atom": {"r²SCAN": -0.48, "PBEsol": -0.55, "RPBE": -0.24, "optB86b-vdW": -0.54}, "r²SCAN mean Bader charges, e": {"W": 1.51, "N": -1.51}, "r²SCAN chemical potentials, in eV from the pure elements'": {"W-rich": {"W": 0.0, "N": -0.96}, "N-rich": {"W": -0.96, "N": 0.0}}}, "sites": {"on the W site": {"solution energy, eV": {"against pure W": {"r²SCAN": 1.12, "PBEsol": 1.41, "RPBE": 1.16, "optB86b-vdW": 1.19}, "W-rich": {"r²SCAN": 1.12, "PBEsol": 1.41, "RPBE": 1.16, "optB86b-vdW": 1.19}, "N-rich": {"r²SCAN": 0.17, "PBEsol": 0.32, "RPBE": 0.68, "optB86b-vdW": 0.1}}, "agreement": "r²SCAN, PBEsol, RPBE and optB86b-vdW put its value against pure W from 1.12 to 1.41 eV, a spread of 26% of r²SCAN's value.", "in r²SCAN": {"guest's nearest atoms' distances, Å": {"N": [2.09, 2.09, 2.1, 2.1]}, "guest's Bader charge, e": 1.69, "guest's Bader volume, Å³": 4.5, "guest's moment, μB": 0.0, "relaxation volume, Å³": 0.3, "those distances in the perfect crystal, Å": {"N": [2.05, 2.05, 2.05, 2.05]}, "guest's distance from the site, Å": 0.0, "largest move of a host atom, Å": 0.06, "strain energy of the fixed cell, eV": 0.0, "atoms around the guest (x y z from it, Å)": "N 2.09 0.00 0.00; N -2.09 0.00 0.00; N 0.00 0.00 2.10; N 0.00 0.00 -2.10; W 2.10 -2.01 0.00; W -2.10 2.01 0.00; W -2.10 -2.01 0.00; W 2.10 2.01 0.00; W 0.00 2.02 2.09; W 0.00 2.02 -2.10; W 0.00 -2.02 -2.09; W 0.00 -2.02 2.09"}}, "added, as an interstitial": {"solution energy, eV": {"r²SCAN": -1.3, "PBEsol": -1.14, "RPBE": -0.79, "optB86b-vdW": -1.23}, "agreement": "r²SCAN, PBEsol, RPBE and optB86b-vdW put it from -1.30 to -0.79 eV, a spread of 39% of r²SCAN's value.", "in r²SCAN": {"form": "The guest lies off the sites, 2.05 Å from the nearest.", "guest's nearest atoms' distances, Å": {"N": [2.05, 2.05, 2.05, 2.05, 2.05, 2.05]}, "guest's Bader charge, e": 1.71, "guest's Bader volume, Å³": 3.9, "guest's moment, μB": 0.0, "relaxation volume, Å³": 7.0, "atoms around the guest (x y z from it, Å)": "N 0.00 -2.05 0.00; N -2.05 0.00 0.00; N 2.05 0.00 0.00; N 0.00 2.05 0.00; N 0.00 0.00 2.05; N 0.00 0.00 -2.05; W 0.00 -2.05 2.10; W 2.05 0.00 -2.10; W -2.05 0.00 -2.10; W 0.00 2.05 2.10; W -2.10 2.10 0.00; W 2.10 2.10 0.00; W -2.10 -2.10 0.00; W 2.10 -2.10 0.00; W 0.00 -2.13 -2.09; W -2.13 0.00 2.09; W 2.13 0.00 2.09; W 0.00 2.13 -2.09", "strain energy of the fixed cell, eV": 0.05}}}, "compared": {"W-rich": {"lowest of these sites": {"r²SCAN": "interstitial", "PBEsol": "interstitial", "RPBE": "interstitial", "optB86b-vdW": "interstitial"}, "each route's highest saddle over the guest on its lowest site, eV": {"as an interstitial": {"r²SCAN": 7.66, "PBEsol": 7.74, "RPBE": 7.2, "optB86b-vdW": 7.5}}}, "N-rich": {"lowest of these sites": {"r²SCAN": "interstitial", "PBEsol": "interstitial", "RPBE": "interstitial", "optB86b-vdW": "interstitial"}, "each route's highest saddle over the guest on its lowest site, eV": {"as an interstitial": {"r²SCAN": 7.66, "PBEsol": 7.74, "RPBE": 7.2, "optB86b-vdW": 7.5}}}}, "notes_on_the_results": {"doubts": ["The route as an interstitial has doubts, which its own record lists."]}, "run_times": ["r²SCAN relaxation of the perfect supercell, in our DFT code (96 atoms): 46 s on 16 vCPUs (AMD EPYC).", "r²SCAN single points at the full cutoff, on the fine mesh with a search for lower electronic states, and on the coarse mesh, in our DFT code (96 atoms): 579 s on 16 vCPUs (AMD EPYC).", "single points in PBEsol, RPBE, optB86b-vdW, in our DFT code (96 atoms): 85 s on 8 vCPUs (AMD EPYC).", "relaxations of a reference crystal or molecule in each functional, in our DFT code, 8 runs (1 to 6 atoms): 6 to 14 s each on 8 vCPUs (AMD EPYC).", "a search for single sites' forms with the learned potential PET-OMat-S 1.0, which only proposes structures (96 atoms): 72 s on 4 vCPUs (AMD EPYC).", "r²SCAN relaxations of one site, in our DFT code (96 atoms): 104 s on 8 vCPUs (Intel Xeon).", "r²SCAN single points at the full cutoff, on the fine mesh with a search for lower electronic states, and on the coarse mesh, in our DFT code, 3 runs (96 to 97 atoms): 36 to 47 s each on one H100.", "single points in PBEsol, RPBE, optB86b-vdW, in our DFT code, 2 runs (96 to 97 atoms): 13 to 40 s each on one H100.", "a search for forms and paths with the learned potential PET-OMat-S 1.0, which only proposes structures, 2 runs (97 atoms): 704 to 993 s each on 8 vCPUs (AMD EPYC, Intel Xeon).", "a stretch of the search for the lowest path, which is many r²SCAN relaxations and elastic bands, in our DFT code, 2 runs (97 atoms): 117 to 194 s each on one H100.", "a search for forms and paths with the learned potential PET-MAD-S 1.6, which only proposes structures (97 atoms): 1,309 s on 8 vCPUs (AMD EPYC)."]}